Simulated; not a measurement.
{"material": "I4/m Ti₄O₅(101) on Fm-3m CaF₂(111)", "family": "metals on semiconductors and insulators", "design": {"substrate": "CaF2", "film": "Ti4O5", "fit": 1}, "method": "One abrupt interface between two stoichiometric slabs in vacuum, at 0 K, with the film strained to the substrate. Indices are on the axes of each space group's standard setting. Each crystal was relaxed beforehand in r²SCAN+rVV10 in VASP. The learned potential PET-MAD ranked its faces and endings, and with D3 chose the arrangement, and but for magnetic metals and some other magnets set the film's thinning and inner displacements and each slab's far face, which DFT holds as they are. r²SCAN+rVV10 in our DFT code (PAW, 480 eV, dipole correction) relaxed up to 6 Å on each side of the interface, and the same atoms of each slab alone, for up to three pairs of endings. The values are those of the pair with the highest work of separation less the cost of its two cuts, which is the potential's less what the bare slabs gain in DFT. Band edges are those of the unstrained bulk crystals in HSE06, plus any spin–orbit shift from r²SCAN in VASP, lined up by the atoms' potentials in each slab's middle, and followed to the interface along any field there.", "check_against_measurements": {"summary": "The barriers were compared with published measurements on 249 pairs, whatever face was measured and with a pair's two barriers related by its measured gap, and were 0.45 eV off for electrons and 0.53 for holes (root mean square), with the largest misses on wide gaps. Their differences between two substrates under one metal beat predicting none, though for electrons only narrowly without the gaps of over 5 eV, but those between two metals on one substrate didn't: they were 0.44 eV off against 0.38, though 70% of those measured at 0.2 eV or more had the right sign. The works were compared with those of 62 pairs, mostly from liquid drops on ceramics or glass and then raised by 28% (the median by which the solid metals' calculated surface energies exceed their liquids' measured surface tensions), and were 0.76 J/m² too high on average, most of all on nitrides, SiC and diamond, and their differences were worse than predicting none (1.04 against 0.54 J/m²). The dipole is unchecked. Where two metals' barriers were calculated to differ by 0.65 eV or more, the measured difference was typically a third of that, so a ranking of metals is the calculation's, and may not hold in real contacts. The 25 electron barriers that were calculated at 0.6 eV or less, with 1.5 eV or more for holes, were 0.5 eV too low on average. About a fifth of the library was added after this comparison: most of its magnets, ordered alloys and semimetals, every crystal of over 24 atoms, and those with Pr, Nd or a noble gas. Eleven electron barriers with those metals, seven of them Cr's, were then 0.77 eV off, or 0.43 without Cr on BN, which was 2.2 eV too low. Three more were stopped unfinished.", "properties": {"electron barrier": {"bar": "missed, with an error in a change of substrate of 0.63 eV, against a bar of 0.40 and 1.31 for predicting no change", "least_change_taken_as_resolved": "0.65 eV"}, "hole barrier": {"bar": "missed, with an error in a change of substrate of 0.80 eV, against a bar of 0.40 and 1.71 for predicting no change", "least_change_taken_as_resolved": "0.8 eV"}}, "failed": {"a barrier's change between two metals on one substrate": "an error of 0.44 eV, against a bar of 0.40 and 0.38 for predicting no change", "work of separation": "an error in a change of 1.04 J/m², against a bar of 0.45 and 0.54 for predicting no change"}}, "known_limit": "Against measurements of liquid metals on crystals with a gap, this method's works of separation did worse than predicting no change. They are those of ideal, clean faces, and can be many times the measured ones, above all on diamond, SiC and nitrides. Our DFT code often warns that a k-mesh, which is shifted off Γ, lacks the crystal's symmetry. For 107 bulk crystals with that warning, the HSE06 gaps were within 0.1 eV of VASP's. Its effect on the slabs is untested.", "warnings": ["Nothing tests how far the two crystals would react in time, or whether this interface could be grown. Other faces, endings or oxygen contents can give very different values."], "caution": "Some of these results are doubtful; see the notes after them.", "substrate": {"formula": "CaF2", "space_group": "Fm-3m", "lattice_lengths_A": [5.427, 5.427, 5.427], "face": "(111)", "cells_in_the_ending": 1, "outer_planes_before_relaxing": "F, Ca at 0.8 Å, F at 1.6 Å", "on_the_relaxed_bare_face": "each element's outermost atom lies at a depth of 0.0 Å for F and 0.8 Å for Ca", "hse06_gap_eV": 9.49, "r2scan_rvv10_gap_without_spin_orbit_coupling_eV": 7.94, "spin_orbit_coupling_included": false, "bare_ionisation_energy_eV": 9.66, "bare_electron_affinity_eV": 0.16}, "film": {"formula": "Ti4O5", "space_group": "I4/m", "lattice_lengths_A": [6.59, 6.59, 4.143], "face": "(101)", "cells_in_the_ending": 1, "outer_planes_before_relaxing": "O, Ti at 0.4 Å, TiO at 0.9 Å, O at 1.4 Å", "on_the_relaxed_bare_face": "each element's outermost atom lies at a depth of 0.0 Å for O and 0.5 Å for Ti", "note": "The lattice lengths are the unstrained crystal's, and the bare levels the strained film's.", "bare_work_function_eV": 3.11}, "fit": "2 cells of Ti₄O₅(101) on 4 of CaF₂(111), with [010] along [1-21], in 51.0 Å² and 144 atoms; the film is strained by +0.9% and −1.4% in the plane and +0.0% along its normal", "values": {"electron_barrier_eV": 1.35, "hole_barrier_eV": 8.14, "work_of_separation_J_per_m2": 1.29, "shortest_distance_across_A": 2.05, "interface_dipole_eV": 1.59}, "standard_errors": {}, "definitions": {"electron_barrier_eV": "The substrate's conduction edge less the Fermi level.", "hole_barrier_eV": "The Fermi level less the substrate's valence edge.", "work_of_separation_J_per_m2": "The energy to part the interface into two relaxed slabs, with the film still strained.", "shortest_distance_across_A": "The shortest distance between an atom of the substrate and one of the film.", "interface_dipole_eV": "How far joining raises the film's levels against the substrate's, from where a common vacuum level puts them."}, "search": ["the learned potential PET-MAD, with D3's dispersion, relaxed 48 placings of 3 pairs of endings, and has a work of separation of 1.77 J/m² for this one", "CaF₂ ends, before relaxing and in one cell of its face, in F, Ca at 0.8 Å, F at 1.6 Å", "Ti₄O₅ ends, before relaxing and in one cell of its face, in O, Ti at 0.4 Å, TiO at 0.9 Å, O at 1.4 Å"], "other_endings": ["in the same DFT with Ti₄O₅ ending in Ti, TiO at 0.5 Å, O at 1.0 Å, TiO at 1.5 Å, which ranks 0.19 J/m² behind: electron barrier 1.93 eV, hole barrier 7.56 eV, dipole +1.22 eV and work of separation 1.15 J/m², with a bare work function of 3.31 eV for Ti₄O₅ and Ti–F nearest across (its joined cell's furthest atom, of Ti, moved 0.42 Å; less sure, for a slab that may have changed form)", "in the same DFT with Ti₄O₅ ending in O, O at 0.6 Å, Ti at 1.1 Å, TiO at 1.5 Å, which ranks 0.37 J/m² behind: electron barrier 3.43 eV, hole barrier 6.06 eV, dipole +0.90 eV and work of separation 1.04 J/m², with a bare work function of 4.50 eV for Ti₄O₅ and Ti–F nearest across (its joined cell's furthest atom, of F, moved 1.10 Å; less sure, for a slab that may have changed form)"], "bonding": "shortest distance across 2.05 Å (Ti–F, the film's atom first); contacts within 1.17 times their covalent radii and 0.7 Å of both atoms' shortest: Ti–F 11.8 per nm² at 2.05–2.26 Å, O–Ca 5.9 per nm² at 2.23–2.40 Å", "structure": {"cell_A": [[0.0, 6.647, 0.0], [-7.675, 0.0, 0.0], [0.0, 0.0, 46.08]], "symbols": "F Ca F F Ca F F Ca F F Ca F F Ca F F Ca F F Ca F F Ca F F Ca F F Ca F F Ca F F Ca F F Ca F F Ca F F Ca F F Ca F F Ca F F Ca F F Ca F F Ca F F Ca F F Ca F F Ca F F Ca F O Ti O Ti O Ti O Ti O O Ti O Ti O Ti O Ti O O Ti O Ti O Ti O Ti O O Ti O Ti O Ti O Ti O O Ti O Ti O Ti O Ti O O Ti O Ti O Ti O Ti O O Ti O Ti O Ti O Ti O O Ti O Ti O Ti O Ti O", "substrate_atoms": 72, "positions_from_the_learned_potential_A": [[-3.83, 0.0, 7.11], [-1.92, 1.11, 7.92], [-3.83, 2.22, 8.71], [-1.92, 1.11, 10.25], [-3.84, 2.21, 11.03], [-3.84, 6.64, 11.82], [-3.84, 2.22, 13.39], [-3.84, 0.0, 14.18], [-1.92, 1.11, 14.96], [-3.84, 0.0, 16.53], [-1.92, 1.11, 17.31], [-3.84, 2.22, 18.09], [-1.92, 1.12, 19.69], [-3.83, 2.23, 20.39], [-3.78, 0.01, 21.26], [-3.89, 2.25, 22.93], [-3.8, 6.61, 23.49], [-1.77, 1.15, 24.36], [-5.75, 3.33, 7.11], [-3.84, 4.43, 7.92], [-5.75, 5.54, 8.71], [-3.84, 4.43, 10.25], [-5.76, 5.54, 11.03], [-5.76, 3.32, 11.82], [-5.76, 5.54, 13.39], [-5.76, 3.32, 14.18], [-3.84, 4.43, 14.96], [-5.76, 3.32, 16.53], [-3.84, 4.43, 17.31], [-5.76, 5.54, 18.09], [-3.83, 4.43, 19.73], [-5.77, 5.55, 20.38], [-5.75, 3.33, 21.28], [-5.83, 5.64, 22.74], [-5.74, 3.38, 23.55], [-4.61, 4.9, 24.73], [-7.67, 0.0, 7.11], [-5.75, 1.11, 7.92], [-7.67, 2.22, 8.71], [-5.76, 1.11, 10.25], [-0.0, 2.21, 11.03], [-7.67, 6.64, 11.82], [-7.67, 2.22, 13.39], [0.0, 0.0, 14.18], [-5.76, 1.11, 14.96], [0.0, 0.0, 16.53], [-5.76, 1.11, 17.31], [-7.67, 2.22, 18.09], [-5.76, 1.1, 19.74], [-0.0, 2.2, 20.4], [-0.1, 0.02, 21.32], [-7.52, 2.19, 23.01], [-0.02, 6.59, 23.66], [-3.97, 1.06, 25.36], [-1.91, 3.33, 7.11], [-7.67, 4.43, 7.92], [-1.91, 5.54, 8.71], [-7.67, 4.43, 10.25], [-1.92, 5.54, 11.03], [-1.92, 3.32, 11.82], [-1.92, 5.54, 13.39], [-1.92, 3.32, 14.18], [-7.67, 4.43, 14.96], [-1.92, 3.32, 16.53], [-7.67, 4.43, 17.31], [-1.92, 5.54, 18.09], [-0.0, 4.43, 19.72], [-1.91, 5.54, 20.37], [-1.88, 3.29, 21.33], [-1.94, 5.43, 23.03], [-1.87, 3.27, 23.62], [-7.56, 4.37, 24.87], [-1.22, 4.56, 38.97], [-1.67, 6.5, 38.49], [-6.09, 5.12, 38.44], [-6.52, 0.41, 38.07], [-3.32, 5.67, 37.74], [-7.66, 4.27, 37.44], [-0.53, 6.25, 36.94], [-1.07, 1.61, 36.71], [-1.68, 3.6, 36.29], [-6.64, 4.44, 35.61], [-7.28, 6.46, 35.2], [-0.02, 1.79, 34.86], [-0.6, 3.76, 34.48], [-1.13, 5.65, 34.18], [-1.64, 0.9, 33.94], [-6.1, 6.2, 33.59], [-2.64, 4.86, 33.11], [-7.12, 3.56, 32.77], [-0.63, 1.11, 32.13], [-1.27, 3.13, 31.8], [-1.64, 5.11, 31.32], [-2.27, 0.46, 30.98], [-6.61, 5.66, 30.72], [-7.15, 0.9, 30.44], [-0.08, 2.88, 30.08], [-0.43, 4.86, 29.63], [-1.08, 0.23, 29.3], [-2.23, 4.39, 28.68], [-2.83, 6.41, 28.27], [-7.13, 5.08, 27.88], [-7.62, 0.4, 27.47], [-4.42, 5.75, 27.27], [-1.23, 4.3, 26.94], [-1.65, 6.22, 26.54], [-5.94, 5.03, 26.33], [-6.57, 0.23, 25.67], [-5.05, 1.23, 38.97], [-5.51, 3.18, 38.49], [-2.25, 1.8, 38.44], [-2.68, 3.74, 38.07], [-7.15, 2.34, 37.74], [-3.83, 0.94, 37.44], [-4.37, 2.93, 36.94], [-4.91, 4.93, 36.71], [-5.51, 0.28, 36.29], [-2.81, 1.12, 35.61], [-3.44, 3.13, 35.2], [-3.85, 5.11, 34.86], [-4.44, 0.44, 34.48], [-4.97, 2.32, 34.18], [-5.48, 4.22, 33.94], [-2.27, 2.87, 33.59], [-6.47, 1.53, 33.11], [-3.29, 0.23, 32.77], [-4.46, 4.43, 32.13], [-5.11, 6.45, 31.8], [-5.48, 1.79, 31.32], [-6.09, 3.78, 30.97], [-2.77, 2.36, 30.73], [-3.33, 4.24, 30.43], [-3.91, 6.21, 30.08], [-4.27, 1.56, 29.69], [-4.92, 3.57, 29.27], [-6.09, 1.1, 28.72], [-6.72, 3.1, 28.27], [-3.39, 1.76, 27.88], [-3.81, 3.8, 27.44], [-0.59, 2.34, 27.16], [-5.21, 1.01, 26.93], [-5.53, 3.02, 26.52], [-2.15, 1.51, 26.38], [-2.64, 3.44, 25.81]], "relaxed_positions_A": [[-3.83, 0.0, 7.11], [-1.92, 1.11, 7.92], [-3.83, 2.22, 8.71], [-1.92, 1.11, 10.25], [-3.84, 2.21, 11.03], [-3.84, 6.64, 11.82], [-3.84, 2.22, 13.39], [-3.84, 0.0, 14.18], [-1.92, 1.11, 14.96], [-3.84, 0.0, 16.53], [-1.92, 1.11, 17.31], [-3.84, 2.22, 18.09], [-1.91, 1.1, 19.66], [-3.85, 2.23, 20.45], [-3.81, -0.09, 21.17], [-3.77, 2.33, 22.71], [-3.81, 6.48, 23.45], [-1.93, 1.15, 24.14], [-5.75, 3.33, 7.11], [-3.84, 4.43, 7.92], [-5.75, 5.54, 8.71], [-3.84, 4.43, 10.25], [-5.76, 5.54, 11.03], [-5.76, 3.32, 11.82], [-5.76, 5.54, 13.39], [-5.76, 3.32, 14.18], [-3.84, 4.43, 14.96], [-5.76, 3.32, 16.53], [-3.84, 4.43, 17.31], [-5.76, 5.54, 18.09], [-3.87, 4.41, 19.64], [-5.78, 5.57, 20.41], [-5.78, 3.47, 21.38], [-5.78, 7.24, 22.75], [-5.69, 2.72, 23.81], [-5.44, 4.96, 24.08], [-7.67, 0.0, 7.11], [-5.75, 1.11, 7.92], [-7.67, 2.22, 8.71], [-5.76, 1.11, 10.25], [-0.0, 2.21, 11.03], [-7.67, 6.64, 11.82], [-7.67, 2.22, 13.39], [0.0, 0.0, 14.18], [-5.76, 1.11, 14.96], [0.0, 0.0, 16.53], [-5.76, 1.11, 17.31], [-7.67, 2.22, 18.09], [-5.76, 1.14, 19.68], [0.03, 2.22, 20.5], [-0.06, -0.09, 21.23], [-7.7, 2.3, 22.87], [-0.09, 6.6, 23.6], [-4.34, 1.21, 25.0], [-1.91, 3.33, 7.11], [-7.67, 4.43, 7.92], [-1.91, 5.54, 8.71], [-7.67, 4.43, 10.25], [-1.92, 5.54, 11.03], [-1.92, 3.32, 11.82], [-1.92, 5.54, 13.39], [-1.92, 3.32, 14.18], [-7.67, 4.43, 14.96], [-1.92, 3.32, 16.53], [-7.67, 4.43, 17.31], [-1.92, 5.54, 18.09], [0.04, 4.41, 19.63], [-1.91, 5.5, 20.38], [-1.88, 3.32, 21.15], [-1.96, 5.43, 22.78], [-1.92, 3.31, 23.53], [-7.98, 4.47, 24.74], [-1.61, 4.63, 38.72], [-2.06, 6.58, 38.23], [-6.48, 5.2, 38.19], [-6.9, 0.49, 37.82], [-3.7, 5.74, 37.48], [-8.05, 4.34, 37.19], [-0.92, 6.33, 36.69], [-1.46, 1.68, 36.46], [-2.07, 3.68, 36.04], [-7.03, 4.52, 35.36], [-7.67, 6.53, 34.95], [-0.4, 1.87, 34.61], [-0.99, 3.84, 34.23], [-1.52, 5.72, 33.93], [-2.03, 0.97, 33.68], [-6.49, 6.27, 33.34], [-3.03, 4.94, 32.86], [-7.51, 3.63, 32.52], [-1.02, 1.19, 31.88], [-1.66, 3.21, 31.55], [-2.03, 5.19, 31.07], [-2.59, 0.56, 30.77], [-7.0, 5.75, 30.46], [-7.58, 1.0, 30.18], [-0.42, 3.03, 29.8], [-0.86, 5.0, 29.35], [-1.53, 0.33, 29.03], [-2.64, 4.53, 28.38], [-3.25, 6.53, 27.96], [-7.43, 5.24, 27.74], [-8.12, 0.49, 27.25], [-4.77, 5.76, 26.91], [-1.46, 4.41, 26.68], [-2.06, 6.29, 26.25], [-6.39, 5.01, 26.1], [-6.93, 0.33, 25.64], [-5.44, 1.31, 38.72], [-5.9, 3.26, 38.23], [-2.64, 1.88, 38.19], [-3.07, 3.81, 37.82], [-7.54, 2.42, 37.48], [-4.21, 1.02, 37.19], [-4.75, 3.01, 36.69], [-5.3, 5.01, 36.46], [-5.9, 0.36, 36.04], [-3.2, 1.2, 35.36], [-3.83, 3.21, 34.95], [-4.24, 5.19, 34.61], [-4.83, 0.52, 34.23], [-5.36, 2.4, 33.93], [-5.87, 4.3, 33.68], [-2.66, 2.95, 33.34], [-6.86, 1.61, 32.86], [-3.68, 0.31, 32.52], [-4.85, 4.51, 31.88], [-5.5, 6.53, 31.55], [-5.87, 1.86, 31.07], [-6.43, 3.88, 30.75], [-3.17, 2.42, 30.46], [-3.74, 4.31, 30.16], [-4.26, 6.36, 29.82], [-4.72, 1.68, 29.37], [-5.35, 3.66, 29.0], [-6.53, 1.21, 28.4], [-7.09, 3.21, 27.92], [-3.61, 1.92, 27.75], [-4.22, 3.82, 27.19], [-0.94, 2.43, 26.86], [-5.34, 1.06, 26.78], [-5.87, 3.02, 26.19], [-2.56, 1.61, 26.14], [-3.04, 3.59, 25.55]], "largest_force_eV_per_A": 0.07}, "notes_on_the_results": {"warnings": ["The joined cell has rearranged, moving an atom of F in CaF₂ by 1.7 Å, and another search could end elsewhere.", "In the joined cell, through much of the slab of Ti₄O₅, some distances between neighbours have changed by about 0.3 Å beyond any strain, so it may no longer have the structure that is named."]}, "run_times": ["structure search with the learned potential PET-MAD and D3 (144 atoms): 447 s on 16 vCPUs (AMD EPYC).", "r²SCAN+rVV10 potentials and edges of a bulk crystal in our DFT code (3 atoms): 9 s on 16 vCPUs (Intel Xeon).", "HSE06 band edges of a bulk crystal in our DFT code (3 atoms): 5 s on 16 vCPUs (Intel Xeon).", "r²SCAN+rVV10 relaxation of a slab in our DFT code, 7 runs (72 to 144 atoms): 91 to 2,457 s each on 16 vCPUs (AMD EPYC, Intel Xeon).", "r²SCAN+rVV10 single point of a slab in our DFT code, 7 runs (72 to 144 atoms): 63 to 387 s each on 16 vCPUs (AMD EPYC, Intel Xeon)."]}